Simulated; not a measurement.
{"material": "amorphous Si₆₂Al₃₁Y₇ oxide", "family": "silicate, aluminate and oxynitride glasses", "design": {"Al": 31, "Mg": 0, "Sr": 0, "La": 0, "Y": 7, "Sc": 0, "Ta": 0, "Ti": 0, "nitrogen": 0}, "nominal_atomic_percent": {"Si": 22.06, "Al": 11.03, "Y": 2.49, "O": 64.41}, "method": "One small cell of this glass, which a learned potential quenched from the melt. r²SCAN in the DFT code relaxed the atoms without spin, in a cell whose volume the potential had set, and HSE06 was run on the result. A gap lies between a cell's highest filled and lowest empty levels at Γ, so tail and defect states count. The formation energy is from the elements' crystals and O₂ and N₂ molecules, with no correction. The quench is many orders of magnitude faster than any real melt's, and the glass has no hydrogen or pores, so a deposited film may be denser or lighter. This composition may crystallise or unmix when it is really melted.", "check_against_measurements": "None of these values has been checked against measurements.", "atoms_in_the_cell": {"Al": 8, "O": 51, "Si": 18, "Y": 2}, "shows_crystalline_order": false, "formation_energy_ev_per_atom": -3.034, "r2scan_gap_ev": 4.937, "hse06_gap_ev": 6.041, "relaxation": {"converged": true, "steps": 5, "energy_change_ev": -0.056, "largest_force_left_ev_per_angstrom": 0.046}, "structure_from_the_learned_potential": {"cubic_cell_side_angstrom": 10.406, "positions_angstrom": {"Al": [[6.647, 9.874, 2.625], [2.101, 6.456, 6.451], [5.325, 6.795, 3.042], [4.238, 7.158, 8.762], [4.793, 4.935, 5.326], [5.956, 3.813, 2.735], [2.875, 1.072, 7.614], [0.292, 2.511, 0.86]], "O": [[3.519, 8.31, 9.795], [5.386, 1.614, 9.99], [6.911, 10.356, 0.993], [4.872, 8.114, 7.423], [1.334, 9.191, 0.281], [1.073, 6.339, 3.455], [5.761, 6.258, 4.691], [6.499, 4.018, 0.033], [0.545, 5.837, 6.714], [10.037, 2.727, 2.418], [7.844, 1.402, 9.359], [10.147, 6.582, 1.179], [3.086, 1.711, 3.119], [3.628, 6.713, 2.828], [9.615, 6.374, 8.889], [9.238, 8.652, 10.221], [0.294, 9.656, 4.575], [2.771, 2.855, 7.502], [2.586, 4.289, 2.881], [3.508, 10.119, 1.383], [6.246, 9.832, 8.833], [6.446, 9.737, 6.082], [4.545, 0.555, 7.097], [4.6, 3.175, 1.554], [7.748, 6.467, 0.312], [4.898, 4.246, 6.899], [3.14, 5.819, 7.882], [1.95, 0.31, 6.351], [5.983, 5.488, 1.98], [8.736, 4.513, 7.147], [8.066, 9.93, 3.764], [7.322, 2.387, 6.283], [9.802, 3.239, 9.969], [5.106, 3.589, 4.238], [3.033, 5.56, 5.122], [5.26, 0.373, 3.335], [9.14, 5.114, 3.213], [7.485, 3.09, 3.019], [10.01, 9.944, 2.023], [9.414, 3.115, 4.955], [2.042, 8.094, 5.931], [6.242, 8.223, 2.966], [4.049, 3.893, 9.468], [9.272, 7.733, 3.433], [2.78, 0.415, 9.231], [2.885, 9.705, 4.03], [5.319, 6.298, 9.799], [2.008, 2.65, 0.903], [10.206, 0.864, 10.193], [8.56, 7.066, 6.524], [9.613, 2.081, 7.55]], "Si": [[2.56, 5.762, 3.518], [1.798, 9.542, 5.281], [9.578, 9.382, 3.468], [5.487, 9.613, 7.404], [8.769, 3.039, 6.466], [2.853, 9.651, 10.318], [2.986, 2.952, 2.114], [5.131, 3.134, 10.345], [3.653, 0.187, 2.927], [6.619, 0.54, 9.947], [10.264, 9.732, 0.448], [9.322, 1.958, 9.142], [9.026, 3.474, 3.405], [9.211, 6.999, 10.299], [10.009, 6.396, 2.79], [3.64, 4.147, 7.912], [6.393, 5.64, 0.337], [9.464, 5.977, 7.289]], "Y": [[7.279, 7.936, 5.123], [5.715, 1.533, 5.388]]}}, "structure_relaxed_by_dft": {"cubic_cell_side_angstrom": 10.406, "positions_angstrom": {"Al": [[6.661, 9.881, 2.626], [2.102, 6.448, 6.447], [5.315, 6.829, 3.072], [4.244, 7.17, 8.774], [4.8, 4.947, 5.322], [5.949, 3.835, 2.718], [2.852, 1.076, 7.625], [0.275, 2.52, 0.827]], "O": [[3.528, 8.31, 9.818], [5.395, 1.63, 10.002], [6.922, 10.361, 0.991], [4.857, 8.123, 7.423], [1.341, 9.201, 0.301], [1.072, 6.35, 3.465], [5.754, 6.292, 4.716], [6.496, 4.031, 0.083], [0.555, 5.807, 6.697], [10.026, 2.727, 2.391], [7.832, 1.392, 9.328], [10.174, 6.556, 1.171], [3.072, 1.701, 3.122], [3.624, 6.712, 2.828], [9.635, 6.345, 8.888], [9.253, 8.623, 10.217], [0.312, 9.627, 4.559], [2.749, 2.864, 7.515], [2.558, 4.287, 2.87], [3.544, 10.121, 1.388], [6.185, 9.827, 8.858], [6.44, 9.753, 6.108], [4.527, 0.568, 7.099], [4.583, 3.187, 1.552], [7.767, 6.461, 0.323], [4.89, 4.218, 6.881], [3.153, 5.821, 7.879], [1.93, 0.31, 6.357], [5.978, 5.524, 1.998], [8.749, 4.481, 7.152], [8.081, 9.93, 3.773], [7.308, 2.405, 6.291], [9.79, 3.228, 9.925], [5.111, 3.613, 4.227], [3.036, 5.554, 5.118], [5.276, 0.388, 3.346], [9.143, 5.115, 3.204], [7.477, 3.108, 3.002], [10.0, 9.956, 2.012], [9.399, 3.111, 4.937], [2.065, 8.09, 5.943], [6.25, 8.239, 2.983], [4.064, 3.896, 9.456], [9.272, 7.736, 3.404], [2.783, 0.42, 9.242], [2.916, 9.703, 4.043], [5.338, 6.311, 9.803], [1.997, 2.638, 0.891], [10.193, 0.854, 10.177], [8.553, 7.026, 6.531], [9.614, 2.041, 7.522]], "Si": [[2.559, 5.762, 3.52], [1.811, 9.537, 5.283], [9.585, 9.379, 3.454], [5.462, 9.624, 7.407], [8.778, 3.018, 6.453], [2.858, 9.652, 10.337], [2.961, 2.944, 2.111], [5.136, 3.148, 10.352], [3.67, 0.191, 2.931], [6.611, 0.536, 9.941], [10.264, 9.723, 0.436], [9.316, 1.933, 9.109], [9.019, 3.472, 3.389], [9.237, 6.977, 10.294], [10.015, 6.398, 2.784], [3.64, 4.144, 7.904], [6.398, 5.658, 0.356], [9.476, 5.942, 7.286]], "Y": [[7.286, 7.952, 5.166], [5.696, 1.561, 5.413]]}}, "run_times": ["a learned potential's quench at 7 K/ps in LAMMPS, 4 melts to a run, 4 runs (399 atoms): 3,052 to 3,090 s each on 4 vCPUs (AMD EPYC).", "a learned potential's quench of 6 small cells in LAMMPS (79 atoms): 215 s on 4 vCPUs (Intel Xeon).", "r²SCAN relaxation, 6 runs (76 to 84 atoms): 20 to 61 s each on 16 vCPUs (AMD EPYC, Intel Xeon).", "r²SCAN single point, 6 runs (76 to 84 atoms): 7 to 12 s each on 16 vCPUs (AMD EPYC, Intel Xeon).", "HSE06 single point, 6 runs (76 to 84 atoms): 11 to 22 s each on 16 vCPUs (AMD EPYC, Intel Xeon)."]}